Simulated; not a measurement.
{"material": "Fd-3m MgAl₂O₄(110) on Fd-3m Ge(110)", "family": "junctions of semiconductors and insulators", "design": {"substrate": "Ge", "film": "MgAl2O4", "fit": 1}, "method": "One abrupt interface between two stoichiometric slabs in vacuum, at 0 K, with the film strained to the substrate. Indices are on the axes of each space group's standard setting. Each crystal was relaxed beforehand in r²SCAN+rVV10 in VASP. The learned potential PET-MAD ranked its faces and endings, and with D3 chose the arrangement, and but for magnetic metals and some other magnets set the film's thinning and inner displacements and each slab's far face, which DFT holds as they are. r²SCAN+rVV10 in our DFT code (PAW, 480 eV, dipole correction) relaxed up to 6 Å on each side of the interface, and the same atoms of each slab alone, for up to three pairs of endings. The values are those of the pair with the highest work of separation less the cost of its two cuts, which is the potential's less what the bare slabs gain in DFT. Band edges are those of the unstrained bulk crystals in HSE06, plus any spin–orbit shift from r²SCAN in VASP, lined up by the atoms' potentials in each slab's middle, and followed to the interface along any field there.", "check_against_measurements": {"summary": "The valence offsets were compared with published measurements on 103 pairs, whatever face was measured, and the conduction offsets on 40, many of them derived from measured gaps. They were 0.91 and 0.93 eV off (root mean square). Half of the valence offsets were within 0.38 eV, but 19 missed by over 1 eV, and the worst by 3.9 eV. Sorted afterwards, those with a face that is said to be made neutral by a partly filled plane, or with a warning of a field, did no better than predicting no change, and those with a gap of over 6 eV were about 1.2 eV off. The work and the dipole are unchecked. About a fifth of the library was added after this comparison: most of its magnets, ordered alloys and semimetals, every crystal of over 24 atoms, and those with Pr, Nd or a noble gas.", "properties": {"valence offset": {"bar": "missed, with a mean error in a change of 0.92 eV, against a bar of 0.35 and 1.76 for predicting no change", "least_change_taken_as_resolved": "0.95 eV"}, "conduction offset": {"bar": "missed, with a mean error in a change of 0.70 eV, against a bar of 0.35 and 1.42 for predicting no change", "least_change_taken_as_resolved": "0.95 eV"}}}, "known_limit": "Our DFT code often warns that a k-mesh, which is shifted off Γ, lacks the crystal's symmetry. For 107 bulk crystals with that warning, the HSE06 gaps were within 0.1 eV of VASP's. Its effect on the slabs is untested.", "warnings": ["Nothing tests how far the two crystals would react in time, or whether this interface could be grown. Other faces, endings or oxygen contents can give very different values."], "caution": "Some of these results are doubtful; see the notes after them.", "substrate": {"formula": "Ge", "space_group": "Fd-3m", "lattice_lengths_A": [5.658, 5.658, 5.658], "face": "(110)", "cells_in_the_ending": 1, "outer_planes_before_relaxing": "Ge₂, Ge₂ at 2.0 Å", "hse06_gap_eV": 0.67, "r2scan_rvv10_gap_without_spin_orbit_coupling_eV": 0.44, "spin_orbit_coupling_included": true, "bare_ionisation_energy_eV": 4.75, "bare_electron_affinity_eV": 4.08}, "film": {"formula": "MgAl2O4", "space_group": "Fd-3m", "lattice_lengths_A": [8.062, 8.062, 8.062], "face": "(110)", "cells_in_the_ending": 1, "outer_planes_before_relaxing": "AlO, O at 0.3 Å, Mg₂Al₂O₄ at 1.6 Å, Al₂O₂ at 2.9 Å (the cut goes through a plane of Al₂O₂, and leaves it partly filled, with AlO)", "on_the_relaxed_bare_face": "each element's outermost atom lies at a depth of 0.0 Å for O, 0.3 Å for Al and 1.2 Å for Mg", "note": "The lattice lengths are the unstrained crystal's, and the bare levels the strained film's.", "hse06_gap_eV": 7.27, "r2scan_rvv10_gap_without_spin_orbit_coupling_eV": 6.22, "spin_orbit_coupling_included": false, "bare_ionisation_energy_eV": 8.0, "bare_electron_affinity_eV": 0.73}, "fit": "1 cell of MgAl₂O₄(110) on 2 of Ge(110), with [1-10] along [001], in 45.3 Å² and 146 atoms; the film is strained by −0.8% and −0.8% in the plane and +0.5% along its normal", "values": {"valence_offset_eV": -4.61, "conduction_offset_eV": 1.99, "work_of_separation_J_per_m2": 1.1, "shortest_distance_across_A": 1.94, "interface_dipole_eV": -1.36, "alignment": "straddling (type I), with the lower conduction edge in Ge and the higher valence edge in Ge"}, "standard_errors": {}, "definitions": {"valence_offset_eV": "The film's valence edge less the substrate's.", "conduction_offset_eV": "The film's conduction edge less the substrate's.", "work_of_separation_J_per_m2": "The energy to part the interface into two relaxed slabs, with the film still strained.", "shortest_distance_across_A": "The shortest distance between an atom of the substrate and one of the film.", "interface_dipole_eV": "How far joining raises the film's levels against the substrate's, from where a common vacuum level puts them."}, "search": ["the learned potential PET-MAD, with D3's dispersion, relaxed 32 placings, and has a work of separation of 1.14 J/m² for this one", "Ge ends, before relaxing and in one cell of its face, in Ge₂, Ge₂ at 2.0 Å", "MgAl₂O₄ ends, before relaxing and in one cell of its face, in AlO, O at 0.3 Å, Mg₂Al₂O₄ at 1.6 Å, Al₂O₂ at 2.9 Å (the cut goes through a plane of Al₂O₂, and leaves it partly filled, with AlO)", "the far face of Ge, away from the interface, is capped with hydrogen, which the count of atoms includes"], "other_endings": [], "bonding": "shortest distance across 1.94 Å (O–Ge, the film's atom first); contacts within 1.17 times their covalent radii and 0.7 Å of both atoms' shortest: O–Ge 4.4 per nm² at 1.94–2.17 Å, Mg–Ge 2.2 per nm² at 2.88 Å", "structure": {"cell_A": [[0.0, 5.658, 0.0], [-8.002, 0.0, 0.0], [0.0, 0.0, 57.6]], "symbols": "Ge Ge Ge Ge Ge Ge Ge Ge Ge Ge Ge Ge Ge Ge Ge Ge Ge Ge Ge Ge Ge Ge H H Ge Ge Ge Ge Ge Ge Ge Ge Ge Ge Ge Ge Ge Ge Ge Ge Ge Ge Ge Ge Ge Ge H H O Al O Mg Mg Al Al O O O O O O Al Al O O Mg Mg Al Al O O O O O O Al Al O O Mg Mg Al Al O O O O O O Al Al O O Mg Mg Al Al O O O O O O Al Al O O Mg Mg Al Al O O O O O O Al Al O O Mg Mg Al Al O O O O O O Al Al O O Mg Mg Al Al O O O O O Al O", "substrate_atoms": 48, "positions_from_the_learned_potential_A": [[-2.0, 4.23, 8.54], [-4.0, 2.85, 8.54], [-4.0, 1.42, 10.51], [-2.0, 0.0, 10.51], [-2.0, 4.25, 12.52], [-4.0, 2.83, 12.52], [-4.0, 1.41, 14.52], [-2.0, 5.66, 14.52], [-2.0, 4.24, 16.52], [-4.0, 2.83, 16.52], [-4.0, 1.41, 18.52], [-2.0, 0.0, 18.52], [-2.0, 4.24, 20.52], [-4.0, 2.83, 20.52], [-4.0, 1.41, 22.52], [-2.0, 5.66, 22.52], [-2.0, 4.25, 24.52], [-4.01, 2.83, 24.53], [-4.01, 1.39, 26.53], [-1.97, 0.02, 26.5], [-1.95, 4.05, 28.36], [-3.96, 2.6, 28.65], [-2.0, 5.14, 7.3], [-3.99, 1.94, 7.3], [-6.0, 4.23, 8.54], [-8.0, 2.85, 8.54], [-8.0, 1.42, 10.51], [-6.0, 0.0, 10.51], [-6.0, 4.25, 12.52], [-8.0, 2.83, 12.52], [0.0, 1.41, 14.52], [-6.0, 5.66, 14.52], [-6.0, 4.24, 16.52], [0.0, 2.83, 16.52], [0.0, 1.41, 18.52], [-6.0, 0.0, 18.52], [-6.0, 4.24, 20.52], [0.0, 2.83, 20.52], [0.0, 1.41, 22.52], [-6.0, 5.66, 22.52], [-6.02, 4.25, 24.53], [-0.01, 2.82, 24.52], [-0.01, 1.51, 26.6], [-6.05, 0.03, 26.51], [-6.08, 4.02, 28.36], [-0.01, 2.53, 28.88], [-6.0, 5.14, 7.3], [-7.99, 1.94, 7.3], [-2.54, 5.22, 50.3], [-4.15, 5.13, 49.81], [-5.95, 5.11, 49.87], [-1.16, 5.12, 48.94], [-3.09, 2.25, 48.67], [-6.23, 3.81, 48.53], [-6.23, 0.74, 48.51], [-4.32, 0.79, 48.58], [-7.99, 0.94, 48.59], [-4.29, 3.76, 48.63], [-7.99, 3.62, 48.6], [-5.97, 5.09, 47.25], [-6.2, 2.28, 47.5], [-0.16, 2.28, 47.35], [-4.09, 5.1, 47.13], [-2.23, 5.1, 47.13], [-2.02, 2.27, 47.1], [-5.14, 2.27, 45.83], [-7.18, 5.1, 45.76], [-2.09, 0.86, 45.82], [-2.09, 3.69, 45.82], [-0.22, 3.52, 45.81], [-4.0, 3.83, 45.78], [-0.22, 1.03, 45.81], [-4.0, 0.72, 45.78], [-2.0, 2.27, 44.54], [-2.21, 5.1, 44.54], [-4.11, 5.1, 44.38], [-0.11, 2.27, 44.38], [-6.22, 2.28, 44.22], [-6.01, 5.1, 44.22], [-1.12, 5.1, 42.95], [-3.1, 2.28, 42.95], [-6.11, 3.69, 42.95], [-6.11, 0.86, 42.95], [-4.21, 0.71, 42.95], [-0.01, 1.01, 42.95], [-4.21, 3.84, 42.95], [-0.0, 3.54, 42.95], [-6.01, 5.1, 41.67], [-6.21, 2.28, 41.67], [-0.11, 2.27, 41.52], [-4.11, 5.1, 41.52], [-2.21, 5.1, 41.36], [-2.0, 2.27, 41.36], [-5.12, 2.27, 40.08], [-7.1, 5.1, 40.08], [-2.11, 0.86, 40.08], [-2.11, 3.69, 40.08], [-0.21, 3.54, 40.08], [-4.01, 3.84, 40.08], [-0.21, 1.01, 40.08], [-4.01, 0.71, 40.08], [-2.0, 2.27, 38.81], [-2.21, 5.1, 38.81], [-4.11, 5.1, 38.65], [-0.11, 2.27, 38.65], [-6.22, 2.28, 38.49], [-6.01, 5.1, 38.49], [-1.12, 5.1, 37.22], [-3.1, 2.28, 37.22], [-6.11, 3.69, 37.22], [-6.11, 0.86, 37.22], [-4.21, 0.71, 37.22], [-0.01, 1.01, 37.22], [-4.21, 3.84, 37.22], [-0.0, 3.54, 37.22], [-6.01, 5.1, 35.94], [-6.21, 2.28, 35.94], [-0.11, 2.27, 35.79], [-4.11, 5.1, 35.79], [-2.21, 5.1, 35.63], [-2.0, 2.27, 35.63], [-5.12, 2.27, 34.37], [-7.17, 5.11, 34.42], [-2.1, 0.87, 34.35], [-2.1, 3.68, 34.35], [-0.22, 3.52, 34.35], [-4.0, 3.83, 34.38], [-0.22, 1.03, 34.35], [-3.99, 0.72, 34.37], [-2.04, 2.27, 33.01], [-2.22, 5.1, 33.06], [-4.08, 5.1, 33.02], [-0.16, 2.27, 32.84], [-6.14, 2.26, 32.68], [-5.96, 5.11, 32.9], [-1.1, 5.11, 31.42], [-3.13, 2.25, 31.37], [-6.18, 3.78, 31.68], [-6.19, 0.76, 31.65], [-4.28, 0.71, 31.54], [-7.94, 0.93, 31.62], [-4.26, 3.81, 31.59], [-7.93, 3.62, 31.62], [-5.96, 5.06, 30.24], [-4.1, 5.06, 30.28], [-2.38, 5.1, 29.92]], "relaxed_positions_A": [[-2.0, 4.23, 8.54], [-4.0, 2.85, 8.54], [-4.0, 1.42, 10.51], [-2.0, 0.0, 10.51], [-2.0, 4.25, 12.52], [-4.0, 2.83, 12.52], [-4.0, 1.41, 14.52], [-2.0, 5.66, 14.52], [-2.0, 4.24, 16.52], [-4.0, 2.83, 16.52], [-4.0, 1.41, 18.52], [-2.0, 0.0, 18.52], [-2.0, 4.24, 20.52], [-4.0, 2.83, 20.52], [-4.0, 1.41, 22.52], [-2.0, 5.66, 22.52], [-2.01, 4.25, 24.51], [-4.02, 2.84, 24.52], [-4.03, 1.4, 26.51], [-2.0, 0.02, 26.5], [-1.99, 4.06, 28.33], [-4.01, 2.61, 28.65], [-2.0, 5.14, 7.3], [-3.99, 1.94, 7.3], [-6.0, 4.23, 8.54], [-8.0, 2.85, 8.54], [-8.0, 1.42, 10.51], [-6.0, 0.0, 10.51], [-6.0, 4.25, 12.52], [-8.0, 2.83, 12.52], [0.0, 1.41, 14.52], [-6.0, 5.66, 14.52], [-6.0, 4.24, 16.52], [0.0, 2.83, 16.52], [0.0, 1.41, 18.52], [-6.0, 0.0, 18.52], [-6.0, 4.24, 20.52], [0.0, 2.83, 20.52], [0.0, 1.41, 22.52], [-6.0, 5.66, 22.52], [-6.02, 4.24, 24.53], [-0.01, 2.82, 24.52], [-0.02, 1.48, 26.57], [-6.05, 0.02, 26.53], [-6.14, 4.0, 28.35], [-0.07, 2.52, 28.85], [-6.0, 5.14, 7.3], [-7.99, 1.94, 7.3], [-2.51, 5.2, 50.32], [-4.11, 5.11, 49.82], [-5.92, 5.09, 49.89], [-1.13, 5.1, 48.95], [-3.06, 2.24, 48.69], [-6.2, 3.8, 48.55], [-6.2, 0.72, 48.53], [-4.28, 0.77, 48.6], [-7.95, 0.92, 48.6], [-4.25, 3.74, 48.64], [-7.96, 3.6, 48.62], [-5.93, 5.08, 47.27], [-6.17, 2.27, 47.52], [-0.12, 2.26, 47.37], [-4.05, 5.08, 47.15], [-2.2, 5.09, 47.14], [-1.99, 2.26, 47.12], [-5.11, 2.26, 45.85], [-7.14, 5.09, 45.77], [-2.05, 0.84, 45.84], [-2.05, 3.67, 45.84], [-0.18, 3.5, 45.82], [-3.96, 3.81, 45.8], [-0.18, 1.02, 45.82], [-3.97, 0.7, 45.8], [-1.97, 2.26, 44.56], [-2.18, 5.09, 44.56], [-4.07, 5.09, 44.4], [-0.07, 2.26, 44.4], [-6.18, 2.26, 44.24], [-5.97, 5.08, 44.24], [-1.08, 5.08, 42.97], [-3.06, 2.26, 42.97], [-6.08, 3.67, 42.97], [-6.08, 0.84, 42.97], [-4.18, 0.69, 42.97], [0.03, 0.99, 42.97], [-4.18, 3.82, 42.97], [0.03, 3.52, 42.97], [-5.97, 5.08, 41.69], [-6.18, 2.26, 41.69], [-0.07, 2.26, 41.53], [-4.07, 5.09, 41.53], [-2.18, 5.09, 41.38], [-1.97, 2.26, 41.38], [-5.08, 2.25, 40.1], [-7.07, 5.09, 40.1], [-2.07, 0.84, 40.1], [-2.07, 3.67, 40.1], [-0.18, 3.52, 40.1], [-3.97, 3.82, 40.1], [-0.18, 1.0, 40.1], [-3.97, 0.69, 40.1], [-1.97, 2.26, 38.83], [-2.18, 5.09, 38.83], [-4.07, 5.09, 38.67], [-0.07, 2.26, 38.67], [-6.18, 2.26, 38.51], [-5.97, 5.08, 38.51], [-1.08, 5.08, 37.24], [-3.06, 2.26, 37.24], [-6.08, 3.67, 37.24], [-6.08, 0.84, 37.24], [-4.18, 0.69, 37.24], [0.03, 0.99, 37.24], [-4.18, 3.82, 37.24], [0.03, 3.52, 37.24], [-5.97, 5.08, 35.96], [-6.18, 2.26, 35.96], [-0.07, 2.26, 35.8], [-4.07, 5.09, 35.8], [-2.18, 5.09, 35.65], [-1.97, 2.26, 35.65], [-5.08, 2.25, 34.36], [-7.14, 5.09, 34.41], [-2.06, 0.85, 34.36], [-2.06, 3.66, 34.36], [-0.19, 3.5, 34.38], [-3.96, 3.81, 34.4], [-0.19, 1.02, 34.38], [-3.96, 0.7, 34.39], [-2.01, 2.25, 33.03], [-2.18, 5.09, 33.07], [-4.04, 5.08, 33.02], [-0.13, 2.25, 32.85], [-6.11, 2.24, 32.69], [-5.93, 5.08, 32.91], [-1.07, 5.09, 31.4], [-3.08, 2.23, 31.35], [-6.15, 3.76, 31.69], [-6.16, 0.74, 31.65], [-4.24, 0.68, 31.56], [-7.91, 0.9, 31.65], [-4.22, 3.79, 31.61], [-7.91, 3.61, 31.64], [-5.93, 5.04, 30.24], [-4.08, 5.04, 30.29], [-2.36, 5.11, 29.92]], "largest_force_eV_per_A": 0.048}, "notes_on_the_results": {"warnings": ["Alone, the slab of Ge has states deep in its gap, as a face that isn't fully reconstructed does. Its bare levels, the dipole and the work may therefore be far from a real surface's, and so may the line-up where the crystals hardly bond.", "MgAl₂O₄'s bare levels, and so the dipole, are those of its partly filled plane, and may be far from a real surface's. So may the line-up, where the crystals hardly bond."]}, "run_times": ["structure search with the learned potential PET-MAD and D3 (146 atoms): 478 s on 16 vCPUs (AMD EPYC).", "r²SCAN+rVV10 potentials and edges of a bulk crystal in our DFT code, 2 runs (2 to 14 atoms): 3 to 4 s each on 16 vCPUs (AMD EPYC).", "HSE06 band edges of a bulk crystal in our DFT code, 2 runs (2 to 14 atoms): 4 to 11 s each on 16 vCPUs (AMD EPYC, Intel Xeon).", "r²SCAN+rVV10 relaxation of a slab in our DFT code, 3 runs (48 to 146 atoms): 50 to 377 s each on 16 vCPUs (AMD EPYC).", "r²SCAN+rVV10 single point of a slab in our DFT code, 3 runs (48 to 146 atoms): 38 to 568 s each on 16 vCPUs (AMD EPYC, Intel Xeon)."]}